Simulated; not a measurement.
{"formula": "RaAl2Cl8", "space_group": "P2/c", "property": "orbital make-up of the electronic states", "method": {"name": "r²SCAN+rVV10, with Löwdin's projections of the states", "program": "our DFT code", "known_error": "In our tests on 61 crystals, our DFT code and VASP agreed within 0.05 eV on a centre and 1 point on a share nine times in ten, but another choice of orbitals often changes a share by 10 to 60% of itself, and typically moves a centre by 0.1 eV, or by 0.3 for an early metal's d and 0.7 for a metal's p."}, "notes": ["Our DFT code projects the states on free atoms' orbitals, made orthogonal by Löwdin's method, and our own script averages over energy, so counts and shares are approximate.", "A shell's centre is the mean energy of the middle 80% of its filled states, over all its element's atoms, and its marks are the means around their 10% and 90% points. Its count includes its share of the bonds, so a formally empty shell has one too.", "Energies are from the valence-band top, and states are counted down to −17 eV. A shell may have gaps between its marks, so its centre is a mean and needn't be a level. Weight in a distant band can pull a mark far out, and the centre too.", "The shares of the highest filled and the lowest empty state are means over any states that are degenerate with them. Those within 0.3 eV can differ, since a flatter band nearby can outweigh that state.", "The empty d shell of Ra is projected on for the shares, and not for the counts.", "The d shell of Ra is wide enough to take in part of the neighbours' states, so its weight in the filled states can be too high.", "The values leave out spin–orbit coupling.", "The remaining notes are on the crystal's structure and ground state.", "Nearly all the compounds of Ra from which the hull is built are copies of like elements' compounds, so a missing competing phase is likelier than usual.", "The gap of a halide in r²SCAN+rVV10 is typically 25 to 35% too narrow, by our tests."], "caution": "Some of these results are doubtful; see the notes after them.", "structure": {"cell": {"a": 8.011, "b": 6.995, "c": 12.293, "beta": 104.15}, "sites": [["Ra", "2e", 0, 0.1463, 0.25], ["Al", "4g", 0.2279, 0.2892, 0.954], ["Cl", "4g", 0.0458, 0.2318, 0.5981], ["Cl", "4g", 0.282, 0.4277, 0.4059], ["Cl", "4g", 0.3054, 0.2639, 0.1328], ["Cl", "4g", 0.3516, 0.0838, 0.8712]], "relaxed_in": "r²SCAN+rVV10", "starting_structure": "a guess, made by putting other elements into another crystal's structure, with its cell estimated from like compounds, by learned potentials and a fit to DFT's volumes"}, "values": {"filled_shells": {"Al 3p": {"electrons_per_atom": 1.5, "centre_eV": null, "lower_mark_eV": null, "upper_mark_eV": -1.8}, "Cl 3p": {"electrons_per_atom": 5.5, "centre_eV": -1.3, "lower_mark_eV": -3.1, "upper_mark_eV": -0.3}}, "shares_within_0.3_eV_of_the_valence_band_top_percent": {"Cl 3p": 99, "the rest": 1}, "shares_within_0.3_eV_of_the_conduction_band_bottom_percent": {"Cl 3p": 9, "Ra 6d": 4, "Al 3p": 1, "the rest": 86}, "shares_of_the_highest_filled_state_percent": {"Cl 3p": 99, "the rest": 1}, "shares_of_the_lowest_empty_state_percent": {"Cl 3p": 7, "Ra 6d": 1, "the rest": 91}}, "ground_state": {"method": "r²SCAN+rVV10", "program": "our DFT code", "energy_above_hull_meV_per_atom": 0, "magnetic_order": "none"}, "notes_on_the_results": {"notes": ["Part of Al 3p lies far down, among the s bands, which pull its lower mark down to −13.7 eV, and can pull its centre too, which comes out at −7.15 eV, so neither is given as a value.", "The rest of the states lies in shells that aren't named, such as most elements' outer s, or in no orbital, as between the atoms. At the conduction-band bottom it is so large that the named shells are a poor description. Most metals' empty p shells aren't projected on, so their neighbours' counts and shares take in part of that weight.", "The remaining notes are on the crystal's structure and ground state.", "The crystal's relaxation moved far from the starting structure."]}, "run_times": {"this_property": ["Our DFT code, r²SCAN+rVV10 single point with density of states, 2 runs (22 atoms, 48 k-points, 280-point k-mesh for the density of states): 81 s to 1.9 min each on 16 vCPUs (Intel Xeon).", "Of these, the runs added for the analysis of the shells (methods run: r²SCAN+rVV10) used 30 vCPU-minutes.", "Of these, the runs added for the analysis of the band edges (methods run: r²SCAN+rVV10) used 22 vCPU-minutes.", "A calculation may also rest on runs that weren't added for it."]}}